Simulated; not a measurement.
{"formula": "Ba4PuRu3O12", "space_group": "R-3m", "property": "plasma frequency and Fermi velocity", "method": {"name": "r²SCAN+U (U = 1 eV on Pu)", "program": "The DFT code and BoltzTraP2 26.3.1", "known_error": "In our tests on 28 metals, its plasma frequencies missed the measured ones by 13% in the median and were mostly too high, most of all in the magnets Fe and FeSn, at 1.7 and 2.6 times the measured."}, "notes": ["BoltzTraP2 interpolated the bands from 213 irreducible k-points. The sums over the Fermi surface are at 300 K, without spin–orbit coupling. The plasma frequency is Drude's, unscreened. All electrons are taken to have one mean free path λ, which isn't calculated. Correlations that make electrons heavier are left out.", "In reality an actinide's 5f bands are much changed by spin–orbit coupling and by correlation, which are left out, so these figures are only a rough guide wherever those bands reach the Fermi level.", "These figures depend on the U, and this method can leave a real Mott insulator metallic.", "These are the figures of the magnetic order that is given, and can change much with that order.", "The remaining notes are on the crystal's structure and ground state.", "The magnetic orders were compared without spin–orbit coupling, which is strong on Ru, and can change which is lowest.", "r²SCAN+U can choose the wrong magnetic order, or give one to a crystal that really has none."], "caution": "Some of these results are doubtful; see the notes after them.", "values": {"plasma_frequency_eV": 0.48, "rms_fermi_velocity_1e5_m_per_s": 1.09, "resistivity_times_mean_free_path_1e-16_ohm_m2": 266, "lowest_plasma_frequency_eV": 0.35, "highest_plasma_frequency_eV": 0.67, "resistivity_times_mean_free_path_along_best_axis_1e-16_ohm_m2": 154, "resistivity_times_mean_free_path_along_worst_axis_1e-16_ohm_m2": 417, "spin_polarisation_of_current_percent": 100}, "structure": {"cell": {"a": 5.875, "c": 29.312}, "sites": [["Ba", "6c", 0, 0, 0.1313], ["Ba", "6c", 0, 0, 0.2824], ["Pu", "3a", 0, 0, 0], ["Ru", "3b", 0, 0, 0.5], ["Ru", "6c", 0, 0, 0.4145], ["O", "18h", 0.1556, 0.8444, 0.457], ["O", "18h", 0.1587, 0.8413, 0.6234]], "relaxed_in": "r²SCAN+U (U = 1 eV on Pu)", "starting_structure": "a guess, made by putting other elements into another crystal's structure, and relaxing or resizing it with learned potentials"}, "ground_state": {"method": "r²SCAN+U", "program": "dft", "energy_above_hull_meV_per_atom": 2, "magnetic_order": "ferrimagnetic"}, "notes_on_the_results": {"notes": ["The plasma frequency is 0.35 eV in the ab plane and 0.67 along c, with a root mean square of 0.48.", "The resistivity times λ is 417 × 10⁻¹⁶ Ω m² in the ab plane and 154 along c, with a harmonic mean of 266.", "The mean plasma frequency is 0.48 eV for the spin of the positive moments and 0.01 eV for the spin of the negative moments, which add in squares. In these sums the two spins have 0.11 and 0.00 states per eV and atom. With one relaxation time, the current's spin polarisation is 100%, in favour of the spin of the positive moments.", "In this method it has few carriers, whose number rests on a slight overlap of the bands, so these figures are only rough.", "The remaining notes are on the crystal's structure and ground state.", "The ground state's moments on plutonium are the spins alone, without the orbital moments that spin–orbit coupling brings. The real moments on plutonium, and their order, may be quite different, or they may vanish.", "The crystal comes out as a metal with its U, which suits insulators: a U favours moments, and an order of charges or orbitals that would open a gap can be missed."]}, "run_times": {"this_property": ["r²SCAN+U single point with band energies, 5 runs (20 atoms, 338 k-points, spin-polarised): from 44 s (bands at 98 k-points) to 3.5 min (bands at 320 k-points) on 16 vCPUs, summing to 11 min.", "BoltzTraP2, band interpolation and Boltzmann transport, 3 runs (20 atoms, 8 bands): from 4 s (35 irreducible k-points) to 4 s (213 irreducible k-points) on 4 vCPUs (AMD EPYC), summing to 12 s.", "Together these used 3.0 vCPU-hours."]}}